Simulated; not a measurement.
{"material": "Pnnm FeAs₂(101) on Pm-3m SrZrO₃(100)", "family": "junctions of semiconductors and insulators", "design": {"substrate": "SrZrO3 Pm-3m", "film": "FeAs2", "fit": 1}, "method": "One abrupt interface between two stoichiometric slabs in vacuum, at 0 K, with the film strained to the substrate. Indices are on the axes of each space group's standard setting. Each crystal was relaxed beforehand in r²SCAN+rVV10 in VASP. The learned potential PET-MAD ranked its faces and endings, and with D3 chose the arrangement, and but for magnetic metals and some other magnets set the film's thinning and inner displacements and each slab's far face, which DFT holds as they are. r²SCAN+rVV10 in our DFT code (PAW, 480 eV, dipole correction) relaxed up to 6 Å on each side of the interface, and the same atoms of each slab alone, for up to three pairs of endings. The values are those of the pair with the highest work of separation less the cost of its two cuts, which is the potential's less what the bare slabs gain in DFT. Band edges are those of the unstrained bulk crystals in HSE06, plus any spin–orbit shift from r²SCAN in VASP, lined up by the atoms' potentials in each slab's middle, and followed to the interface along any field there.", "check_against_measurements": {"summary": "The valence offsets were compared with published measurements on 103 pairs, whatever face was measured, and the conduction offsets on 40, many of them derived from measured gaps. They were 0.91 and 0.93 eV off (root mean square). Half of the valence offsets were within 0.38 eV, but 19 missed by over 1 eV, and the worst by 3.9 eV. Sorted afterwards, those with a face that is said to be made neutral by a partly filled plane, or with a warning of a field, did no better than predicting no change, and those with a gap of over 6 eV were about 1.2 eV off. The work and the dipole are unchecked. About a fifth of the library was added after this comparison: most of its magnets, ordered alloys and semimetals, every crystal of over 24 atoms, and those with Pr, Nd or a noble gas.", "properties": {"valence offset": {"bar": "missed, with a mean error in a change of 0.92 eV, against a bar of 0.35 and 1.76 for predicting no change", "least_change_taken_as_resolved": "0.95 eV"}, "conduction offset": {"bar": "missed, with a mean error in a change of 0.70 eV, against a bar of 0.35 and 1.42 for predicting no change", "least_change_taken_as_resolved": "0.95 eV"}}}, "warnings": ["FeAs₂ is taken to have no magnetic order, and so has no spin here, whether or not r²SCAN would give it a moment.", "Nothing tests how far the two crystals would react in time, or whether this interface could be grown. Other faces, endings or oxygen contents can give very different values."], "caution": "Some of these results are doubtful; see the notes after them.", "substrate": {"formula": "SrZrO3", "space_group": "Pm-3m", "lattice_lengths_A": [4.14, 4.14, 4.14], "face": "(100)", "cells_in_the_ending": 1, "outer_planes_before_relaxing": "ZrO₂, SrO at 2.1 Å", "on_the_relaxed_bare_face": "each element's outermost atom lies at a depth of 0.0 Å for O, 0.3 Å for Zr and 2.1 Å for Sr", "hse06_gap_eV": 4.85, "r2scan_rvv10_gap_without_spin_orbit_coupling_eV": 3.9, "spin_orbit_coupling_included": true, "bare_ionisation_energy_eV": 5.91, "bare_electron_affinity_eV": 1.06}, "film": {"formula": "FeAs2", "space_group": "Pnnm", "lattice_lengths_A": [5.241, 5.952, 2.864], "face": "(101)", "cells_in_the_ending": 1, "outer_planes_before_relaxing": "As₂, Fe₂ at 0.4 Å, As₂ at 0.9 Å, As₂ at 2.5 Å", "on_the_relaxed_bare_face": "each element's outermost atom lies at a depth of 0.0 Å for As and 0.5 Å for Fe", "note": "The lattice lengths are the unstrained crystal's, and the bare levels the strained film's.", "hse06_gap_eV": 1.32, "r2scan_rvv10_gap_without_spin_orbit_coupling_eV": 0.52, "spin_orbit_coupling_included": true, "bare_ionisation_energy_eV": 5.37, "bare_electron_affinity_eV": 4.05}, "fit": "1 cell of FeAs₂(101) on 2 of SrZrO₃(100), with [10-1] along [011], in 34.3 Å² and 104 atoms; the film is strained by −1.6% and −2.0% in the plane and +0.6% along its normal", "values": {"valence_offset_eV": 2.38, "conduction_offset_eV": -1.14, "work_of_separation_J_per_m2": 1.15, "shortest_distance_across_A": 1.93, "interface_dipole_eV": 1.84, "alignment": "straddling (type I), with the lower conduction edge in FeAs₂ and the higher valence edge in FeAs₂"}, "standard_errors": {}, "definitions": {"valence_offset_eV": "The film's valence edge less the substrate's.", "conduction_offset_eV": "The film's conduction edge less the substrate's.", "work_of_separation_J_per_m2": "The energy to part the interface into two relaxed slabs, with the film still strained.", "shortest_distance_across_A": "The shortest distance between an atom of the substrate and one of the film.", "interface_dipole_eV": "How far joining raises the film's levels against the substrate's, from where a common vacuum level puts them."}, "search": ["the learned potential PET-MAD, with D3's dispersion, relaxed 32 placings of 2 pairs of endings, and has a work of separation of 1.35 J/m² for this one", "SrZrO₃ ends, before relaxing and in one cell of its face, in ZrO₂, SrO at 2.1 Å", "FeAs₂ ends, before relaxing and in one cell of its face, in As₂, Fe₂ at 0.4 Å, As₂ at 0.9 Å, As₂ at 2.5 Å"], "other_endings": ["in the same DFT with SrZrO₃ ending in SrO, ZrO₂ at 2.1 Å, which ranks 0.19 J/m² behind: valence offset +3.14 eV, conduction offset −0.39 eV, dipole +3.42 eV and work of separation 0.92 J/m², with a bare ionisation energy of 5.09 eV for SrZrO₃ and As–O nearest across (its joined cell's furthest atom, of O, moved 0.51 Å; less sure, for next to no gap in the joined cell and states deep in a bare slab's gap)"], "bonding": "shortest distance across 1.93 Å (As–O, the film's atom first); contacts within 1.17 times their covalent radii and 0.7 Å of both atoms' shortest: As–O 5.8 per nm² at 1.93 Å, Fe–Zr 5.8 per nm² at 2.72 Å", "structure": {"cell_A": [[4.14, 4.14, 0.0], [-4.14, 4.14, 0.0], [0.0, 0.0, 56.0]], "symbols": "Sr O Zr O O Sr O Zr O O Sr O Zr O O Sr O Zr O O Sr O Zr O O Sr O Zr O O Sr O Zr O O Sr O Zr O O Sr O Zr O O Sr O Zr O O As As Fe Fe As As As As Fe Fe As As As As Fe Fe As As As As Fe Fe As As As As Fe Fe As As As As Fe Fe As As As As Fe Fe As As As As Fe Fe As As As As Fe Fe As As", "substrate_atoms": 50, "positions_from_the_learned_potential_A": [[-4.13, 4.15, 7.49], [2.05, 2.05, 7.18], [-2.07, 6.21, 9.2], [-0.0, 2.06, 9.26], [-2.07, 4.14, 9.26], [-0.0, 8.28, 11.39], [-2.07, 6.21, 11.33], [2.07, 2.07, 13.39], [0.0, 2.07, 13.39], [-2.07, 4.14, 13.39], [0.0, 0.0, 15.46], [2.07, 2.07, 15.46], [2.07, 2.07, 17.53], [0.0, 2.07, 17.53], [-2.07, 4.14, 17.53], [0.0, 0.0, 19.6], [2.07, 2.07, 19.6], [2.06, 2.11, 21.66], [-0.0, 1.63, 21.51], [-1.7, 4.14, 21.77], [0.1, 0.13, 23.66], [1.72, 2.27, 23.72], [-1.97, 6.13, 25.75], [-0.05, 1.47, 25.84], [-1.84, 4.11, 25.28], [0.01, 4.15, 7.49], [2.05, 6.19, 7.18], [2.07, 6.21, 9.2], [-0.0, 6.2, 9.26], [2.07, 4.14, 9.26], [-0.0, 4.14, 11.39], [2.07, 6.21, 11.33], [2.07, 6.21, 13.39], [0.0, 6.21, 13.39], [2.07, 4.14, 13.39], [0.0, 4.14, 15.46], [2.07, 6.21, 15.46], [2.07, 6.21, 17.53], [0.0, 6.21, 17.53], [2.07, 4.14, 17.53], [0.0, 4.14, 19.6], [2.07, 6.21, 19.6], [-2.03, 2.06, 21.66], [-0.01, 6.58, 21.77], [1.63, 4.14, 21.51], [0.12, 4.24, 23.66], [2.27, 5.86, 23.72], [-2.15, 2.17, 25.74], [-0.03, 6.44, 25.28], [1.47, 4.09, 25.84], [-1.71, 3.62, 48.82], [-0.51, 6.56, 48.82], [-2.53, 5.66, 48.37], [1.53, 5.74, 48.37], [0.67, 3.64, 48.21], [-0.5, 0.67, 48.22], [1.49, 6.77, 46.35], [-1.51, 5.62, 46.35], [0.55, 0.55, 45.9], [0.56, 4.68, 45.9], [-0.35, 2.63, 45.49], [2.63, 3.78, 45.49], [0.53, 5.8, 43.86], [-2.47, 4.67, 43.86], [-0.4, 7.87, 43.4], [-0.41, 3.73, 43.4], [-1.33, 1.66, 42.95], [1.66, 2.8, 42.94], [-0.42, 4.85, 41.33], [-3.42, 3.72, 41.33], [-1.35, 6.92, 40.87], [-1.36, 2.78, 40.88], [1.85, 4.85, 40.42], [0.71, 1.85, 40.42], [-1.38, 3.9, 38.8], [-0.23, 6.91, 38.81], [-2.31, 5.97, 38.35], [1.83, 5.97, 38.35], [0.9, 3.9, 37.89], [-0.24, 0.9, 37.89], [-2.33, 2.95, 36.27], [-1.18, 5.95, 36.28], [-3.26, 5.01, 35.82], [0.88, 5.01, 35.82], [-0.05, 2.94, 35.36], [2.94, 4.09, 35.36], [0.86, 6.13, 33.75], [-2.13, 5.0, 33.75], [-0.07, 8.2, 33.29], [-0.07, 4.06, 33.29], [-1.0, 1.99, 32.84], [1.99, 3.13, 32.83], [-0.11, 5.17, 31.2], [-3.1, 4.03, 31.21], [-1.01, 7.26, 30.78], [-1.02, 3.13, 30.79], [2.19, 5.17, 30.35], [1.04, 2.19, 30.35], [-1.16, 4.15, 28.49], [0.02, 7.12, 28.49], [2.08, 2.11, 28.37], [-2.03, 2.08, 28.37], [1.25, 4.17, 27.77], [0.03, 1.25, 27.76]], "relaxed_positions_A": [[-4.13, 4.15, 7.49], [2.05, 2.05, 7.18], [-2.07, 6.21, 9.2], [-0.0, 2.06, 9.26], [-2.07, 4.14, 9.26], [0.0, 8.28, 11.39], [-2.07, 6.21, 11.33], [2.07, 2.07, 13.39], [0.0, 2.07, 13.39], [-2.07, 4.14, 13.39], [0.0, 0.0, 15.46], [2.07, 2.07, 15.46], [2.07, 2.07, 17.53], [0.0, 2.07, 17.53], [-2.07, 4.14, 17.53], [0.0, 0.0, 19.6], [2.07, 2.07, 19.6], [2.06, 2.11, 21.66], [-0.0, 1.64, 21.51], [-1.72, 4.13, 21.78], [0.1, 0.12, 23.66], [1.7, 2.27, 23.72], [-1.98, 6.13, 25.72], [-0.06, 1.48, 25.87], [-1.87, 4.11, 25.26], [0.01, 4.15, 7.49], [2.05, 6.19, 7.18], [2.07, 6.21, 9.2], [-0.0, 6.2, 9.26], [2.07, 4.14, 9.26], [0.0, 4.14, 11.39], [2.07, 6.21, 11.33], [2.07, 6.21, 13.39], [0.0, 6.21, 13.39], [2.07, 4.14, 13.39], [0.0, 4.14, 15.46], [2.07, 6.21, 15.46], [2.07, 6.21, 17.53], [0.0, 6.21, 17.53], [2.07, 4.14, 17.53], [0.0, 4.14, 19.6], [2.07, 6.21, 19.6], [-2.03, 2.06, 21.66], [-0.01, 6.56, 21.78], [1.64, 4.14, 21.51], [0.12, 4.24, 23.66], [2.27, 5.84, 23.72], [-2.15, 2.16, 25.72], [-0.03, 6.41, 25.26], [1.48, 4.08, 25.87], [-1.66, 3.67, 48.87], [-0.46, 6.61, 48.88], [-2.48, 5.71, 48.42], [1.58, 5.79, 48.42], [0.72, 3.69, 48.26], [-0.45, 0.72, 48.27], [1.54, 6.82, 46.41], [-1.46, 5.67, 46.41], [0.59, 0.6, 45.95], [0.61, 4.73, 45.95], [-0.3, 2.68, 45.54], [2.68, 3.83, 45.54], [0.58, 5.85, 43.91], [-2.42, 4.72, 43.91], [-0.35, 7.92, 43.46], [-0.36, 3.78, 43.46], [-1.29, 1.71, 43.0], [1.71, 2.85, 43.0], [-0.38, 4.9, 41.38], [-3.37, 3.77, 41.39], [-1.31, 6.97, 40.93], [-1.31, 2.83, 40.93], [1.9, 4.9, 40.47], [0.76, 1.9, 40.47], [-1.33, 3.95, 38.86], [-0.18, 6.96, 38.86], [-2.26, 6.01, 38.4], [1.88, 6.01, 38.4], [0.95, 3.94, 37.94], [-0.19, 0.95, 37.94], [-2.28, 3.0, 36.33], [-1.13, 6.0, 36.33], [-3.21, 5.06, 35.87], [0.93, 5.06, 35.87], [-0.0, 2.99, 35.42], [2.99, 4.13, 35.41], [0.91, 6.18, 33.8], [-2.09, 5.05, 33.8], [-0.02, 8.25, 33.34], [-0.02, 4.11, 33.34], [-0.95, 2.04, 32.89], [2.04, 3.18, 32.89], [-0.1, 5.2, 31.25], [-3.07, 4.04, 31.26], [-0.96, 7.29, 30.83], [-0.98, 3.17, 30.83], [2.25, 5.18, 30.4], [1.05, 2.24, 30.4], [-1.17, 4.13, 28.46], [-0.01, 7.11, 28.45], [2.06, 2.1, 28.43], [-2.04, 2.06, 28.43], [1.26, 4.15, 27.79], [0.02, 1.26, 27.78]], "largest_force_eV_per_A": 0.018}, "notes_on_the_results": {"warnings": ["Alone, the slab of FeAs₂ has states deep in its gap, as a face that isn't fully reconstructed does. Its bare levels, the dipole and the work may therefore be far from a real surface's, and so may the line-up where the crystals hardly bond.", "The joined cell has next to no gap in r²SCAN, so the offsets depend on how the states there are filled."]}, "run_times": ["structure search with the learned potential PET-MAD and D3 (104 atoms): 219 s on 16 vCPUs (Intel Xeon).", "r²SCAN+rVV10 potentials and edges of a bulk crystal in our DFT code, 2 runs (5 to 6 atoms): 4 to 11 s each on 16 vCPUs (AMD EPYC).", "HSE06 band edges of a bulk crystal in our DFT code, 2 runs (5 to 6 atoms): 7 to 8 s each on 16 vCPUs (AMD EPYC).", "r²SCAN+rVV10 relaxation of a slab in our DFT code, 5 runs (50 to 104 atoms): 47 to 946 s each on 16 vCPUs (AMD EPYC, Intel Xeon).", "r²SCAN+rVV10 single point of a slab in our DFT code, 5 runs (50 to 104 atoms): 19 to 183 s each on 16 vCPUs (AMD EPYC)."]}